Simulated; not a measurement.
{"series": "Ordered monolayers: R = butyl; bare monoclinic HfO₂(001); 3.79 molecules per nm²", "what_changes": "the head", "about": "These values are gathered from the members' own records, and the series may have further members that aren't given here. A pair of members is compared in the methods that have both. The methods disagree on it if two put it in opposite orders, each by more than any stated margin, and it's otherwise too close to tell if one is within that margin. Signs are counted likewise. A percentage is null where the mean size is within the margin. Agreement between methods doesn't show that they're right.", "quantities": [{"quantity": "the energy of the equation, per molecule, in eV", "methods_and_checks": ["Plane-wave PAW DFT in VASP 6.6.1, at 0 K with no vibrations. rev-vdW-DF2 relaxed the structures, and r²SCAN+rVV10, optB88-vdW and BEEF-vdW are single points on those. These calculations missed our marks against measured monolayers, as their changes of work function are off by 69 to 87%, mostly too negative, and their energies are unchecked. A second, harder search of 55 random layers found a packing over 0.1 eV lower for 3 of them, by up to 0.3 eV (16%). It moved their changes of work function, which depend strongly on the packing, by about 0.14 eV (12%) on average, and by up to 1.6 eV."], "members": [{"member": "R–COOH → RCOO* + H*", "note": "One of the face's O has moved by 0.8 Å under the layer, and the values include that change of the face.", "rev-vdW-DF2": -2.55, "r²SCAN+rVV10": -2.84, "optB88-vdW": -2.81, "BEEF-vdW": -1.85}, {"member": "R–NH₂ → RNH₂*", "rev-vdW-DF2": -1.75, "r²SCAN+rVV10": -1.89, "optB88-vdW": -1.98, "BEEF-vdW": -1.34}, {"member": "R–OH → RO* + H*", "rev-vdW-DF2": -2.3, "r²SCAN+rVV10": -2.56, "optB88-vdW": -2.51, "BEEF-vdW": -1.66}, {"member": "R–PO(OH)₂ → RPO₃H* + H*", "note": "One of the face's O has moved by 0.8 Å under the layer, and the values include that change of the face.", "rev-vdW-DF2": -3.59, "r²SCAN+rVV10": -3.95, "optB88-vdW": -3.87, "BEEF-vdW": -2.82}, {"member": "R–SH → RS* + H*", "rev-vdW-DF2": -1.69, "r²SCAN+rVV10": -1.93, "optB88-vdW": -1.86, "BEEF-vdW": -1.12}, {"member": "R–SO₃H → RSO₃* + H*", "rev-vdW-DF2": -3.02, "r²SCAN+rVV10": -3.33, "optB88-vdW": -3.32, "BEEF-vdW": -2.38}], "agreement": {"margin": 0.1, "all methods": {"on_each_member's_sign": {"agree": 6, "disagree": 0}, "on_each_pair's_order": {"agree": 14, "disagree": 0, "too_close_to_tell": 1}}, "r²SCAN+rVV10 against rev-vdW-DF2": {"on_each_member's_sign": {"agree": 6, "disagree": 0}, "on_each_pair's_order": {"agree": 14, "disagree": 0, "too_close_to_tell": 1}, "mean_difference": -0.267, "mean_absolute_difference_as_percent_of_the_mean_size": 10.7, "mean_absolute_difference_in_changes_between_members_as_percent_of_their_mean_size": 9.9}, "optB88-vdW against rev-vdW-DF2": {"on_each_member's_sign": {"agree": 6, "disagree": 0}, "on_each_pair's_order": {"agree": 14, "disagree": 0, "too_close_to_tell": 1}, "mean_difference": -0.242, "mean_absolute_difference_as_percent_of_the_mean_size": 9.7, "mean_absolute_difference_in_changes_between_members_as_percent_of_their_mean_size": 6.6}, "BEEF-vdW against rev-vdW-DF2": {"on_each_member's_sign": {"agree": 6, "disagree": 0}, "on_each_pair's_order": {"agree": 14, "disagree": 0, "too_close_to_tell": 1}, "mean_difference": 0.622, "mean_absolute_difference_as_percent_of_the_mean_size": 25.0, "mean_absolute_difference_in_changes_between_members_as_percent_of_their_mean_size": 16.2}}}, {"quantity": "the change of work function, in eV", "methods_and_checks": ["Plane-wave PAW DFT in VASP 6.6.1, at 0 K with no vibrations. rev-vdW-DF2 relaxed the structures, and r²SCAN+rVV10, optB88-vdW and BEEF-vdW are single points on those. These calculations missed our marks against measured monolayers, as their changes of work function are off by 69 to 87%, mostly too negative, and their energies are unchecked. A second, harder search of 55 random layers found a packing over 0.1 eV lower for 3 of them, by up to 0.3 eV (16%). It moved their changes of work function, which depend strongly on the packing, by about 0.14 eV (12%) on average, and by up to 1.6 eV."], "members": [{"member": "R–COOH → RCOO* + H*", "note": "One of the face's O has moved by 0.8 Å under the layer, and the values include that change of the face.", "rev-vdW-DF2": -2.14, "r²SCAN+rVV10": -2.2, "optB88-vdW": -2.15, "BEEF-vdW": -2.11}, {"member": "R–NH₂ → RNH₂*", "rev-vdW-DF2": -2.83, "r²SCAN+rVV10": -2.87, "optB88-vdW": -2.84, "BEEF-vdW": -2.84}, {"member": "R–OH → RO* + H*", "rev-vdW-DF2": -1.8, "r²SCAN+rVV10": -1.8, "optB88-vdW": -1.8, "BEEF-vdW": -1.75}, {"member": "R–PO(OH)₂ → RPO₃H* + H*", "note": "One of the face's O has moved by 0.8 Å under the layer, and the values include that change of the face.", "rev-vdW-DF2": -1.93, "r²SCAN+rVV10": -1.96, "optB88-vdW": -1.94, "BEEF-vdW": -1.89}, {"member": "R–SH → RS* + H*", "rev-vdW-DF2": -1.59, "r²SCAN+rVV10": -1.56, "optB88-vdW": -1.58, "BEEF-vdW": -1.52}, {"member": "R–SO₃H → RSO₃* + H*", "rev-vdW-DF2": -1.72, "r²SCAN+rVV10": -1.73, "optB88-vdW": -1.73, "BEEF-vdW": -1.66}], "agreement": {"margin": 0.3, "all methods": {"on_each_member's_sign": {"agree": 6, "disagree": 0}, "on_each_pair's_order": {"agree": 9, "disagree": 0, "too_close_to_tell": 6}}, "r²SCAN+rVV10 against rev-vdW-DF2": {"on_each_member's_sign": {"agree": 6, "disagree": 0}, "on_each_pair's_order": {"agree": 9, "disagree": 0, "too_close_to_tell": 6}, "mean_difference": -0.0183, "mean_absolute_difference_as_percent_of_the_mean_size": 1.4, "mean_absolute_difference_in_changes_between_members_as_percent_of_their_mean_size": 7.8}, "optB88-vdW against rev-vdW-DF2": {"on_each_member's_sign": {"agree": 6, "disagree": 0}, "on_each_pair's_order": {"agree": 9, "disagree": 0, "too_close_to_tell": 6}, "mean_difference": -0.005, "mean_absolute_difference_as_percent_of_the_mean_size": 0.4, "mean_absolute_difference_in_changes_between_members_as_percent_of_their_mean_size": 1.7}, "BEEF-vdW against rev-vdW-DF2": {"on_each_member's_sign": {"agree": 6, "disagree": 0}, "on_each_pair's_order": {"agree": 9, "disagree": 0, "too_close_to_tell": 6}, "mean_difference": 0.04, "mean_absolute_difference_as_percent_of_the_mean_size": 2.2, "mean_absolute_difference_in_changes_between_members_as_percent_of_their_mean_size": 6.6}}}]}